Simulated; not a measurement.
{"formula": "BaSnSi2O6", "space_group": "Cmcm", "property": "phonon spectrum", "method": {"name": "harmonic phonons by finite displacements in r²SCAN", "program": "The DFT code for the forces and phonopy 4.13 for the interpolation, with our own scripts for the force constants and sums", "known_error": "In our tests of r²SCAN on insulators without moments, the highest optical frequency at Γ, without any longitudinal shift, was typically 1.3% from the measured one (91 crystals) and the entropy at 298 K 1.2% (62), with nine in ten within about 6 and 4%, but one soft polar mode was 30% too low."}, "notes": ["The force constants are from frozen waves at 6 distinct wavevectors, on a superlattice that is at least 10 Å across.", "The LO–TO splitting is from Born charges and ε∞ found by perturbation theory with r²SCAN.", "The optical frequencies at Γ are without the shift of the longitudinal modes.", "The sums over the modes are given whether or not the crystal survives to each temperature, and leave out anharmonicity and thermal expansion.", "An instability between the calculated wavevectors could be missed, as could a weak one to a uniform strain.", "The Debye temperature is that of a Debye spectrum with the same mean frequency, and can lie far from the usual one, which rests on the sound waves.", "The dispersion's lines are in the reciprocal axes of the conventional cell, and run from Γ up to the wave that doubles the primitive cell. A point with * is interpolated, which is least sure for the lowest branches, and can make a real mode imaginary. At ζ = 0 the longitudinal modes have their shift for that direction.", "Wavevectors q are in the reciprocal axes of the conventional cell. After ≡ comes the shortest equivalent one.", "The values leave out spin–orbit coupling.", "The remaining notes are on the crystal's structure and ground state.", "The gap in r²SCAN is typically 20 to 30% too narrow, by our tests."], "structure": {"cell": {"a": 5.435, "b": 15.449, "c": 7.205}, "sites": [["Ba", "4c", 0, 0.2851, 0.25], ["Sn", "4c", 0, 0.5792, 0.25], ["Si", "8f", 0, 0.104, 0.5268], ["O", "4a", 0, 0, 0], ["O", "4c", 0, 0.8727, 0.25], ["O", "16h", 0.2463, 0.147, 0.057]], "relaxed_in": "r²SCAN", "starting_structure": "a guess, made by putting other elements into another crystal's structure, and relaxing or resizing it with learned potentials"}, "values": {"has_imaginary_modes": false, "highest_frequency_cm-1": 1193, "optical_frequencies_at_gamma_cm-1": [72, 79, 90, 92, 96, 100, 102, 114, 123, 123, 132, 134, 135, 137, 167, 185, 190, 201, 206, 218, 230, 239, 270, 330, 336, 341, 357, 360, 366, 373, 387, 398, 424, 425, 429, 431, 436, 463, 473, 481, 502, 583, 647, 649, 763, 876, 915, 927, 930, 945, 947, 950, 965, 1023, 1056, 1128, 1150], "highest_longitudinal_frequency_at_gamma_cm-1": 1193, "frequencies_at_zone_boundary_cm-1": {"q = (1, 0, 0) ≡ (0, 1, 0)": [45, 47, 52, 60, 88, 92, 92, 100, 101, 107, 108, 118, 119, 134, 141, 151, 151, 167, 189, 196, 211, 212, 212, 228, 239, 274, 317, 322, 332, 337, 376, 378, 380, 384, 390, 422, 424, 433, 434, 435, 470, 478, 484, 556, 591, 649, 654, 770, 877, 912, 926, 931, 945, 947, 948, 970, 1023, 1055, 1132, 1193], "q = (0, 0, 1/2)": [53, 53, 63, 63, 92, 92, 95, 95, 102, 102, 123, 123, 131, 131, 138, 138, 146, 146, 187, 187, 190, 190, 228, 228, 269, 269, 328, 328, 345, 345, 375, 375, 379, 379, 402, 402, 428, 428, 465, 465, 482, 482, 504, 504, 593, 593, 718, 718, 928, 928, 929, 929, 943, 943, 947, 947, 1070, 1070, 1142, 1142], "q = (1/2, 1/2, 0)": [57, 65, 81, 84, 88, 95, 96, 99, 107, 118, 120, 121, 140, 149, 157, 157, 166, 176, 187, 202, 220, 222, 229, 264, 291, 295, 311, 328, 339, 347, 356, 371, 381, 390, 392, 403, 414, 423, 433, 457, 481, 496, 498, 523, 575, 635, 648, 749, 854, 893, 908, 954, 955, 961, 1005, 1022, 1040, 1055, 1127, 1151], "q = (1/2, 1/2, 1/2)": [67, 67, 80, 80, 89, 89, 95, 95, 116, 116, 123, 123, 139, 139, 154, 154, 166, 166, 191, 191, 233, 233, 269, 269, 289, 289, 295, 295, 334, 334, 361, 361, 374, 374, 423, 423, 427, 427, 473, 473, 487, 487, 505, 505, 572, 572, 707, 707, 882, 882, 929, 929, 962, 962, 1009, 1009, 1048, 1048, 1139, 1139], "q = (1, 0, 1/2) ≡ (0, 1, 1/2)": [69, 69, 84, 84, 87, 87, 88, 88, 105, 105, 115, 115, 134, 134, 137, 137, 150, 150, 194, 194, 198, 198, 229, 229, 269, 269, 328, 328, 331, 331, 354, 354, 387, 387, 390, 390, 425, 425, 466, 466, 491, 491, 514, 514, 600, 600, 720, 720, 917, 917, 929, 929, 944, 944, 947, 947, 1057, 1057, 1159, 1159]}, "dispersion_cm-1": {"(ζ, 0, 0)": {"ζ = 0": [0, 0, 0, 72, 79, 90, 92, 96, 102, 102, 114, 123, 123, 134, 135, 137, 138, 167, 185, 190, 206, 217, 218, 239, 270, 288, 330, 336, 341, 357, 360, 366, 387, 393, 398, 424, 425, 429, 431, 436, 463, 473, 500, 502, 583, 647, 649, 763, 876, 915, 927, 930, 947, 950, 965, 1023, 1053, 1056, 1128, 1150], "ζ = 1/2*": [66, 66, 76, 83, 87, 94, 98, 99, 107, 115, 121, 122, 141, 150, 155, 157, 166, 177, 185, 202, 220, 222, 229, 264, 291, 294, 313, 328, 341, 341, 359, 371, 382, 385, 394, 403, 414, 423, 433, 461, 481, 491, 500, 525, 575, 635, 648, 749, 854, 893, 908, 954, 955, 961, 1004, 1022, 1042, 1055, 1127, 1150], "ζ = 1": [45, 47, 52, 60, 88, 92, 92, 100, 101, 107, 108, 118, 119, 134, 141, 151, 151, 167, 189, 196, 211, 212, 212, 228, 239, 274, 317, 322, 332, 337, 376, 378, 380, 384, 390, 422, 424, 433, 434, 435, 470, 478, 484, 556, 591, 649, 654, 770, 877, 912, 926, 931, 945, 947, 948, 970, 1023, 1055, 1132, 1193]}, "(0, ζ, 0)": {"ζ = 0": [0, 0, 0, 72, 79, 91, 92, 96, 99, 102, 114, 123, 123, 132, 134, 135, 156, 167, 185, 190, 201, 218, 227, 230, 239, 270, 330, 336, 341, 357, 360, 366, 373, 387, 399, 424, 425, 431, 433, 436, 463, 473, 481, 562, 583, 649, 659, 763, 876, 915, 927, 930, 945, 950, 953, 965, 1023, 1056, 1128, 1193], "ζ = 1/2*": [25, 30, 55, 63, 73, 90, 92, 99, 100, 103, 115, 121, 128, 129, 137, 144, 153, 167, 189, 190, 206, 215, 220, 229, 239, 272, 329, 329, 331, 344, 370, 372, 377, 386, 395, 423, 424, 432, 433, 436, 471, 472, 483, 559, 587, 649, 657, 767, 877, 914, 926, 931, 946, 948, 949, 968, 1023, 1056, 1130, 1193], "ζ = 1": [45, 47, 52, 60, 88, 92, 92, 100, 101, 107, 108, 118, 119, 134, 141, 151, 151, 167, 189, 196, 211, 212, 212, 228, 239, 274, 317, 322, 332, 337, 376, 378, 380, 384, 390, 422, 424, 433, 434, 435, 470, 478, 484, 556, 591, 649, 654, 770, 877, 912, 926, 931, 945, 947, 948, 970, 1023, 1055, 1132, 1193]}, "(0, 0, ζ)": {"ζ = 0": [0, 0, 0, 72, 79, 90, 92, 96, 99, 102, 120, 123, 123, 132, 134, 135, 137, 167, 190, 201, 206, 218, 227, 230, 239, 276, 330, 336, 341, 357, 360, 366, 373, 387, 398, 424, 425, 429, 436, 451, 473, 481, 502, 525, 583, 647, 649, 763, 912, 915, 927, 930, 945, 947, 950, 965, 1056, 1074, 1135, 1150], "ζ = 1/4*": [30, 34, 72, 76, 78, 84, 84, 92, 104, 113, 119, 123, 128, 130, 139, 141, 141, 143, 190, 192, 199, 214, 227, 234, 235, 274, 332, 339, 344, 353, 364, 368, 373, 382, 404, 404, 425, 429, 463, 468, 469, 476, 497, 522, 582, 619, 681, 750, 917, 922, 928, 930, 942, 946, 949, 958, 1061, 1074, 1137, 1148], "ζ = 1/2": [53, 53, 63, 63, 92, 92, 95, 95, 102, 102, 123, 123, 131, 131, 138, 138, 146, 146, 187, 187, 190, 190, 228, 228, 269, 269, 328, 328, 345, 345, 375, 375, 379, 379, 402, 402, 428, 428, 465, 465, 482, 482, 504, 504, 593, 593, 718, 718, 928, 928, 929, 929, 943, 943, 947, 947, 1070, 1070, 1142, 1142]}}, "density_of_states": {"bin_width_cm-1": 100, "percent_of_modes": [13, 21, 10, 14, 13, 4, 2, 2, 2, 10, 5, 3]}, "mean_frequency_cm-1": 429, "mean_frequency_by_element_cm-1": {"Ba": 100, "Sn": 136, "Si": 595, "O": 477}, "debye_temperature_of_the_mean_frequency_K": 823, "widest_gap_cm-1": 84, "branch_groups": [{"branches": 48, "range_cm-1": [0, 770], "kinetic_energy_percent": {"O": 58, "Si": 17, "Ba": 12, "Sn": 12}}, {"branches": 10, "range_cm-1": [854, 1074], "kinetic_energy_percent": {"O": 66, "Si": 34}}, {"branches": 2, "range_cm-1": [1127, 1193], "kinetic_energy_percent": {"O": 82, "Si": 17}}], "zero_point_energy_meV_per_atom": 79.8, "vibrational_free_energy_meV_per_atom": {"50 K": 79, "100 K": 77, "200 K": 67, "298 K": 50, "600 K": -36, "1000 K": -203}, "vibrational_entropy_J_per_K_mol_atoms": {"50 K": 1.8, "100 K": 5.9, "200 K": 13.7, "298 K": 20.0, "600 K": 34.0, "1000 K": 45.8}, "isochoric_heat_capacity_J_per_K_mol_atoms": {"50 K": 3.8, "100 K": 8.3, "200 K": 14.1, "298 K": 17.5, "600 K": 22.1, "1000 K": 23.8}, "isochoric_specific_heat_at_298_K_J_per_g_K": 0.429, "mean_on_site_force_constant_N_per_m": {"Ba": 95, "Sn": 173, "Si": 746, "O": 308}, "rms_displacement_along_one_axis_at_298_K_Å": {"Ba": 0.086, "Sn": 0.079, "Si": 0.072, "O": 0.101}, "rms_displacement_along_one_axis_at_0_K_Å": {"Ba": 0.037, "Sn": 0.036, "Si": 0.041, "O": 0.06}, "rms_displacement_by_axis_at_298_K_Å": {"Ba": {"a": 0.088, "b": 0.088, "c": 0.082}, "Sn": {"a": 0.076, "b": 0.078, "c": 0.083}, "Si": {"a": 0.072, "b": 0.075, "c": 0.067}, "O": {"a": 0.1, "b": 0.102, "c": 0.101}}}, "ground_state": {"method": "r²SCAN", "program": "dft", "energy_above_hull_meV_per_atom": 1, "magnetic_order": "none"}, "notes_on_the_results": {"notes": ["The zone's boundary is listed only where a wave doubles the cell. The softest mode there has 42% of its kinetic energy on Ba, 33% on Sn and 17% on O, and moves the atoms mostly along a."]}, "run_times": {"this_property": ["r²SCAN single point, 21 runs (20 atoms, 48 k-points): 21 to 30 s each on 4 vCPUs (AMD EPYC), summing to 9.1 min.", "r²SCAN single point, 62 runs (40 atoms, 24 k-points): 17 to 26 s each on 16 vCPUs, summing to 21 min.", "r²SCAN DFPT permittivity and Born charges with their ground state (20 atoms, 36 k-points, further k-points of its own for the field's response): 14 s on 16 vCPUs (AMD EPYC).", "phonopy, phonon spectrum and thermal properties from given force constants (20 atoms): 14 s on 4 vCPUs (Intel Xeon).", "phonopy, phonon density of states from given force constants (20 atoms): 6 s on 4 vCPUs (Intel Xeon).", "phonopy, phonon dispersion from given force constants (20 atoms): 2 s on 4 vCPUs (Intel Xeon).", "Together these used 6.4 vCPU-hours."]}}